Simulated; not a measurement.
{"material": "amorphous Si₅₉Al₄₁ oxynitride with 17% N", "family": "silicate, aluminate and oxynitride glasses", "design": {"Al": 41, "Mg": 0, "Sr": 0, "La": 0, "Y": 0, "Sc": 0, "Ta": 0, "Ti": 0, "nitrogen": 17}, "nominal_atomic_percent": {"Si": 22.23, "Al": 15.45, "O": 51.73, "N": 10.6}, "method": "One small cell of this glass, which a learned potential quenched from the melt. r²SCAN in the DFT code relaxed the atoms without spin, in a cell whose volume the potential had set, and HSE06 was run on the result. A gap lies between a cell's highest filled and lowest empty levels at Γ, so tail and defect states count. The formation energy is from the elements' crystals and O₂ and N₂ molecules, with no correction. The quench is many orders of magnitude faster than any real melt's, and the glass has no hydrogen or pores, so a deposited film may be denser or lighter. This composition may crystallise, unmix or lose nitrogen when it is really melted.", "check_against_measurements": "None of these values has been checked against measurements.", "atoms_in_the_cell": {"Al": 13, "N": 9, "O": 42, "Si": 18}, "shows_crystalline_order": false, "formation_energy_ev_per_atom": -2.587, "r2scan_gap_ev": 3.348, "hse06_gap_ev": 4.337, "relaxation": {"converged": true, "steps": 6, "energy_change_ev": -0.092, "largest_force_left_ev_per_angstrom": 0.025}, "structure_from_the_learned_potential": {"cubic_cell_side_angstrom": 10.15, "positions_angstrom": {"Al": [[9.489, 4.462, 3.849], [3.247, 0.817, 3.357], [4.078, 6.567, 9.837], [4.887, 4.033, 9.205], [6.139, 1.028, 4.743], [7.877, 4.137, 9.059], [6.335, 1.811, 7.574], [8.843, 1.759, 3.754], [5.711, 4.085, 4.827], [2.453, 7.88, 2.446], [8.694, 7.319, 7.814], [5.211, 8.973, 7.536], [5.732, 1.11, 2.066]], "N": [[2.303, 6.429, 6.404], [5.044, 0.597, 8.028], [8.941, 8.672, 6.405], [4.69, 5.571, 7.927], [6.543, 7.69, 6.989], [3.681, 2.723, 9.571], [1.396, 1.877, 0.974], [3.083, 0.002, 9.95], [0.192, 1.259, 6.502]], "O": [[7.537, 5.771, 8.301], [2.568, 1.343, 7.556], [8.91, 7.95, 9.399], [6.476, 6.642, 2.019], [0.37, 4.451, 0.595], [8.836, 3.39, 7.745], [0.971, 3.911, 6.64], [6.05, 2.465, 5.759], [6.315, 3.373, 8.471], [0.564, 9.285, 0.595], [9.52, 0.238, 4.265], [9.64, 2.994, 2.647], [2.471, 1.324, 4.812], [3.885, 1.92, 2.065], [5.908, 4.238, 3.027], [4.803, 8.135, 9.182], [9.891, 6.232, 7.182], [2.311, 9.779, 2.348], [7.454, 4.524, 0.622], [5.45, 9.725, 1.247], [2.491, 5.852, 9.724], [6.628, 9.94, 5.807], [5.038, 5.2, 0.443], [7.168, 1.451, 3.348], [1.446, 9.347, 5.994], [4.056, 4.484, 5.39], [7.368, 7.913, 4.207], [6.562, 5.237, 5.827], [2.747, 7.926, 4.137], [3.875, 8.583, 6.481], [8.426, 5.628, 3.246], [6.521, 1.89, 0.707], [7.658, 1.062, 8.476], [9.084, 3.089, 5.025], [1.459, 6.563, 1.93], [8.967, 2.467, 0.072], [4.902, 0.487, 3.693], [3.685, 7.776, 1.13], [8.333, 10.15, 0.701], [2.662, 4.19, 1.6], [0.493, 5.41, 4.672], [8.805, 7.951, 1.953]], "Si": [[6.318, 6.01, 7.218], [9.152, 8.759, 0.59], [3.662, 1.18, 8.764], [2.61, 8.032, 5.715], [4.341, 9.093, 0.331], [1.851, 0.916, 6.22], [9.851, 9.902, 5.787], [0.792, 5.529, 6.238], [2.957, 2.731, 0.964], [9.799, 2.907, 6.593], [3.647, 5.434, 6.586], [0.022, 2.929, 1.049], [1.715, 5.358, 0.909], [1.737, 0.188, 0.848], [6.299, 5.053, 1.626], [7.807, 7.059, 2.877], [7.781, 1.283, 10.055], [7.394, 8.499, 5.727]]}}, "structure_relaxed_by_dft": {"cubic_cell_side_angstrom": 10.15, "positions_angstrom": {"Al": [[9.493, 4.474, 3.847], [3.247, 0.805, 3.364], [4.073, 6.567, 9.8], [4.878, 4.039, 9.197], [6.134, 1.018, 4.731], [7.867, 4.137, 9.059], [6.354, 1.803, 7.574], [8.848, 1.759, 3.751], [5.716, 4.094, 4.833], [2.439, 7.871, 2.452], [8.698, 7.339, 7.811], [5.227, 8.979, 7.535], [5.748, 1.077, 2.056]], "N": [[2.29, 6.438, 6.409], [5.064, 0.594, 8.054], [8.932, 8.681, 6.396], [4.698, 5.6, 7.928], [6.56, 7.691, 6.99], [3.689, 2.722, 9.571], [1.397, 1.877, 0.976], [3.084, 0.016, 9.958], [0.192, 1.272, 6.523]], "O": [[7.541, 5.776, 8.319], [2.584, 1.33, 7.563], [8.9, 7.961, 9.401], [6.47, 6.644, 2.021], [0.377, 4.451, 0.594], [8.815, 3.419, 7.721], [0.974, 3.92, 6.643], [6.051, 2.457, 5.743], [6.304, 3.373, 8.468], [0.565, 9.267, 0.599], [9.511, 0.237, 4.278], [9.642, 2.996, 2.64], [2.487, 1.318, 4.826], [3.884, 1.906, 2.062], [5.899, 4.24, 3.025], [4.782, 8.143, 9.18], [9.881, 6.233, 7.165], [2.307, 9.772, 2.344], [7.456, 4.526, 0.627], [5.444, 9.7, 1.243], [2.48, 5.852, 9.711], [6.618, 9.947, 5.817], [5.036, 5.197, 0.438], [7.17, 1.442, 3.348], [1.432, 9.359, 6.009], [4.058, 4.521, 5.415], [7.363, 7.912, 4.2], [6.579, 5.224, 5.84], [2.709, 7.935, 4.154], [3.884, 8.58, 6.47], [8.411, 5.616, 3.237], [6.52, 1.861, 0.699], [7.677, 1.053, 8.471], [9.086, 3.09, 5.028], [1.451, 6.542, 1.94], [8.974, 2.455, 0.063], [4.907, 0.462, 3.675], [3.661, 7.765, 1.12], [8.333, 10.147, 0.72], [2.677, 4.188, 1.591], [0.505, 5.426, 4.652], [8.812, 7.934, 1.954]], "Si": [[6.349, 6.007, 7.219], [9.148, 8.754, 0.595], [3.676, 1.173, 8.771], [2.593, 8.042, 5.736], [4.327, 9.082, 0.339], [1.845, 0.933, 6.237], [9.854, 9.906, 5.796], [0.786, 5.526, 6.226], [2.967, 2.724, 0.962], [9.807, 2.919, 6.598], [3.655, 5.486, 6.589], [0.018, 2.929, 1.04], [1.73, 5.354, 0.901], [1.729, 0.185, 0.845], [6.304, 5.057, 1.627], [7.802, 7.056, 2.877], [7.784, 1.273, 10.052], [7.389, 8.508, 5.712]]}}, "run_times": ["a learned potential's quench at 7 K/ps in LAMMPS, 4 melts to a run, 4 runs (398 to 401 atoms): 3,832 to 6,071 s each on 4 vCPUs (AMD EPYC).", "a learned potential's quench of 6 small cells in LAMMPS (77 atoms): 276 s on 4 vCPUs (AMD EPYC).", "r²SCAN relaxation, 6 runs (77 to 82 atoms): 18 to 38 s each on 16 vCPUs (AMD EPYC).", "r²SCAN single point, 6 runs (77 to 82 atoms): 6 to 13 s each on 16 vCPUs (AMD EPYC, Intel Xeon).", "HSE06 single point, 6 runs (77 to 82 atoms): 19 to 54 s each on 16 vCPUs (AMD EPYC, Intel Xeon)."]}